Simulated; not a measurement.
{"series": "Wet etching by water, with 3 further water molecules: Si–OH, with OH or F on the centre", "what_changes": "the number of F groups on the centre", "about": "These values are gathered from the members' own records, and the series may have further members that aren't given here. A pair of members is compared in the methods that have both. The methods disagree on it if two put it in opposite orders, each by more than any stated margin, and it's otherwise too close to tell if one is within that margin. Signs are counted likewise. A percentage is null where the mean size is within the margin. Agreement between methods doesn't show that they're right.", "quantities": [{"quantity": "the free-energy barrier at 25 °C, in kJ/mol, as the largest rise from the separate reactants, their complex or an intermediate", "methods_and_checks": ["Each cluster is a free molecule, whose name gives the bond that breaks after a dash, or as atoms 1 and 2 of its SMILES, and one step's rate isn't a film's etch rate. The functionals' values are def2-TZVPD single points by PySCF 2.15.1, in SMD water unless another continuum is named, on B3LYP-D4's structures, which a learned potential proposed, and with B3LYP-D4's vibrations. Any CCSD(T) is Psi4 1.11's DLPNO, with MP2's correction to the basis limit and ωB97M-V's solvation. The separate reactants are the cluster alone, and the etchant with its waters, each at 1 mol/L but for water, which is pure. Every method's barrier is along the path whose top is the lowest found by ωB97M-V, though it may start from a minimum beside that path, and every method's highest free energy is on that same path, which needn't be the lowest by the other methods. These calculations missed their check against measurements. ωB97M-V's barriers are 13 kJ/mol (17%) off on average for molecules in water, and order 49 of 53 clearly different pairs rightly, but its differences are about as far off as the measured ones are large. Against films' etch rates it's 27 kJ/mol (30%) off for Si, Ge and their compounds, and 44 (54%) too low for metals' oxides. It orders only 24 of 35 clear pairs of films rightly, and wrongly makes nitride faster than silica in dilute HF, and Ge slower than Si in H₂O₂."], "members": [{"member": "Si(OH)₃–OH", "note": "Associative.", "ωB97M-V": 93.1, "PBE0-D3(BJ)": 88.0, "r²SCAN-D4": 80.0, "LC-ωPBE-D3(BJ)": 92.5, "CCSD(T)": 101.2, "ωB97M-V in C-PCM": 98.7}, {"member": "Si(OH)F₂–OH", "note": "Associative. Its record lists a doubt.", "ωB97M-V": 29.2, "PBE0-D3(BJ)": 30.1, "r²SCAN-D4": 25.7, "LC-ωPBE-D3(BJ)": 30.7, "CCSD(T)": 38.0, "ωB97M-V in C-PCM": 38.6}], "agreement": {"margin": 4.0, "all methods": {"on_each_member's_sign": {"agree": 2, "disagree": 0}, "on_each_pair's_order": {"agree": 1, "disagree": 0}}, "PBE0-D3(BJ) against ωB97M-V": {"on_each_member's_sign": {"agree": 2, "disagree": 0}, "on_each_pair's_order": {"agree": 1, "disagree": 0}, "mean_difference": -2.1, "mean_absolute_difference_as_percent_of_the_mean_size": 4.9, "mean_absolute_difference_in_changes_between_members_as_percent_of_their_mean_size": 9.4}, "r²SCAN-D4 against ωB97M-V": {"on_each_member's_sign": {"agree": 2, "disagree": 0}, "on_each_pair's_order": {"agree": 1, "disagree": 0}, "mean_difference": -8.3, "mean_absolute_difference_as_percent_of_the_mean_size": 13.6, "mean_absolute_difference_in_changes_between_members_as_percent_of_their_mean_size": 15.0}, "LC-ωPBE-D3(BJ) against ωB97M-V": {"on_each_member's_sign": {"agree": 2, "disagree": 0}, "on_each_pair's_order": {"agree": 1, "disagree": 0}, "mean_difference": 0.45, "mean_absolute_difference_as_percent_of_the_mean_size": 1.7, "mean_absolute_difference_in_changes_between_members_as_percent_of_their_mean_size": 3.3}, "CCSD(T) against ωB97M-V": {"on_each_member's_sign": {"agree": 2, "disagree": 0}, "on_each_pair's_order": {"agree": 1, "disagree": 0}, "mean_difference": 8.45, "mean_absolute_difference_as_percent_of_the_mean_size": 13.8, "mean_absolute_difference_in_changes_between_members_as_percent_of_their_mean_size": 1.1}, "ωB97M-V in C-PCM against ωB97M-V": {"on_each_member's_sign": {"agree": 2, "disagree": 0}, "on_each_pair's_order": {"agree": 1, "disagree": 0}, "mean_difference": 7.5, "mean_absolute_difference_as_percent_of_the_mean_size": 12.3, "mean_absolute_difference_in_changes_between_members_as_percent_of_their_mean_size": 5.9}}}, {"quantity": "the path's highest free energy above the separate reactants at 25 °C, in kJ/mol", "methods_and_checks": ["Each cluster is a free molecule, whose name gives the bond that breaks after a dash, or as atoms 1 and 2 of its SMILES, and one step's rate isn't a film's etch rate. The functionals' values are def2-TZVPD single points by PySCF 2.15.1, in SMD water unless another continuum is named, on B3LYP-D4's structures, which a learned potential proposed, and with B3LYP-D4's vibrations. Any CCSD(T) is Psi4 1.11's DLPNO, with MP2's correction to the basis limit and ωB97M-V's solvation. The separate reactants are the cluster alone, and the etchant with its waters, each at 1 mol/L but for water, which is pure. Every method's barrier is along the path whose top is the lowest found by ωB97M-V, though it may start from a minimum beside that path, and every method's highest free energy is on that same path, which needn't be the lowest by the other methods. These calculations missed their check against measurements. ωB97M-V's barriers are 13 kJ/mol (17%) off on average for molecules in water, and order 49 of 53 clearly different pairs rightly, but its differences are about as far off as the measured ones are large. Against films' etch rates it's 27 kJ/mol (30%) off for Si, Ge and their compounds, and 44 (54%) too low for metals' oxides. It orders only 24 of 35 clear pairs of films rightly, and wrongly makes nitride faster than silica in dilute HF, and Ge slower than Si in H₂O₂."], "members": [{"member": "Si(OH)₃–OH", "ωB97M-V": 93.1, "PBE0-D3(BJ)": 88.0, "r²SCAN-D4": 80.0, "LC-ωPBE-D3(BJ)": 92.5, "CCSD(T)": 101.2, "ωB97M-V in C-PCM": 98.7}, {"member": "Si(OH)F₂–OH", "ωB97M-V": 29.2, "PBE0-D3(BJ)": 30.0, "r²SCAN-D4": 24.2, "LC-ωPBE-D3(BJ)": 30.7, "CCSD(T)": 38.0, "ωB97M-V in C-PCM": 38.6}], "agreement": {"margin": 4.0, "all methods": {"on_each_member's_sign": {"agree": 2, "disagree": 0}, "on_each_pair's_order": {"agree": 1, "disagree": 0}}, "PBE0-D3(BJ) against ωB97M-V": {"on_each_member's_sign": {"agree": 2, "disagree": 0}, "on_each_pair's_order": {"agree": 1, "disagree": 0}, "mean_difference": -2.15, "mean_absolute_difference_as_percent_of_the_mean_size": 4.8, "mean_absolute_difference_in_changes_between_members_as_percent_of_their_mean_size": 9.2}, "r²SCAN-D4 against ωB97M-V": {"on_each_member's_sign": {"agree": 2, "disagree": 0}, "on_each_pair's_order": {"agree": 1, "disagree": 0}, "mean_difference": -9.05, "mean_absolute_difference_as_percent_of_the_mean_size": 14.8, "mean_absolute_difference_in_changes_between_members_as_percent_of_their_mean_size": 12.7}, "LC-ωPBE-D3(BJ) against ωB97M-V": {"on_each_member's_sign": {"agree": 2, "disagree": 0}, "on_each_pair's_order": {"agree": 1, "disagree": 0}, "mean_difference": 0.45, "mean_absolute_difference_as_percent_of_the_mean_size": 1.7, "mean_absolute_difference_in_changes_between_members_as_percent_of_their_mean_size": 3.3}, "CCSD(T) against ωB97M-V": {"on_each_member's_sign": {"agree": 2, "disagree": 0}, "on_each_pair's_order": {"agree": 1, "disagree": 0}, "mean_difference": 8.45, "mean_absolute_difference_as_percent_of_the_mean_size": 13.8, "mean_absolute_difference_in_changes_between_members_as_percent_of_their_mean_size": 1.1}, "ωB97M-V in C-PCM against ωB97M-V": {"on_each_member's_sign": {"agree": 2, "disagree": 0}, "on_each_pair's_order": {"agree": 1, "disagree": 0}, "mean_difference": 7.5, "mean_absolute_difference_as_percent_of_the_mean_size": 12.3, "mean_absolute_difference_in_changes_between_members_as_percent_of_their_mean_size": 5.9}}}]}